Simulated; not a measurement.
{"property": "nucleation of a metal on a surface: a small cluster, flat against heaped", "metal": "Zn", "atoms": 5, "substrate": "Si(100)-(2×1), with one H on each dimer atom", "series": ["Zn clusters on Si(100)-(2×1), with one H on each dimer atom, by the number of atoms", "Clusters of 5 atoms on Si(100)-(2×1), with one H on each dimer atom, by the metal", "Clusters of 5 Zn atoms, by the substrate"], "slab": "The slab was cut from the bulk crystal, with 7 atomic layers and an H-capped back. The lowest 2 layers and their H are held. Its cell has 80 atoms. This is the flat monohydride, whereas a wafer that was last cleaned in HF is rougher and richer in H.", "method": "Plane-wave PAW DFT, with a dipole correction, a 2×2 k-mesh shifted off Γ and 0.03 eV of Gaussian smearing, from which the energies are extrapolated to none. r²SCAN+rVV10 (cutoff 510 eV) chose the structures. PBEsol (510 eV) and rev-vdW-DF2 (510 eV) relaxed those again wherever they give a value, with no wider search. All are on r²SCAN+rVV10's lattice. In the DFT code each final energy had a search for lower electronic states with collinear spins, which doesn't try every magnetic order. There is no spin–orbit, zero-point or thermal term, and no vibrations were calculated. The free atom is in each method's lowest state, which needn't be the real atom's.", "search": "The learned potentials PET-MAD-S v1.6.0 and PET-OMat-S v1.0.0 (with D3) and a third one relaxed 550 random, grown and altered starts, some of them as deep as the lone adatom, and any that split or came within 4.3 Å of its periodic image was dropped. r²SCAN+rVV10 at 450 eV on a 1×1 k-mesh shifted off Γ began to relax 33 of their low structures, and went on with 15, of which 5 had the full settings. A potential also chose some of the relaxations' steps, but every structure here ends on DFT's own forces (at most 0.06 eV/Å, or 0.08 in the other relaxed methods).", "definitions": "A cluster is heaped if an atom sits on top of others, or stands over 1.2 Å above one and clearly further from the slab, so an upright one counts. Any other is called flat, and can be tilted, puckered or even three-dimensional. Either may be a saddle. One under which a bond of the slab has parted counts apart, as reacted. Reactions, alloying and defects weren't searched for. But for their difference, the energies are of the lower of flat and heaped, and a positive binding is a gain.", "known_errors": "This method missed our own marks against measurements. In r²SCAN+rVV10, dimers' binding on metals had a median error of 47% (0.09 eV; always guessing the measured median gives 34%), too strong in 6 of 14, with the right sign in 10 of 11 changes over 0.1 eV. Lone atoms' binding, nearly all on metals, had a median error of 26% (0.53 eV; always guessing the measured median gives 15%), too strong in 21 of 26, with the right sign in 48 of 62 changes over 0.1 eV. Whether the flat cluster of six is the lower gave the observed wetting in 50 of 59 pairs, and wrongly said 'wets' in 9 and 'does not wet' in 0, while guessing that metals alone are wetted gets 50. No nitride, silica or passivated face was among these. A search of twice the effort from another seed, on 25 random pairs of this sort, ended over 0.1 eV lower for 8 of 129 structures and as much higher for 1 (by at most 1.2 eV, or 11% of that one's binding against free atoms). It found 6 forms that the first hadn't, and missed 3. With a denser mesh (and a metal one layer thicker) or a wider sheet, the binding per atom of 12 clusters of four against free atoms moved by at most 0.09 eV (2%). Heaped less flat moved by at most 0.11 eV (10% of its mean size), but for one case whose new search missed the lowest heap, by 2.0 eV.", "doubts": ["Some of these results are doubtful; see the notes after them."], "energies_eV": {"heaped less flat, for the whole cluster (positive if flat is lower)": {"r²SCAN+rVV10": -0.17, "PBEsol": 0.29}, "binding per atom, against lone adatoms": {"r²SCAN+rVV10": 0.25, "PBEsol": 0.24}, "binding of the last atom, against a lone adatom": {"r²SCAN+rVV10": 0.45, "PBEsol": 0.33}, "energy per atom over the bulk metal": {"r²SCAN+rVV10": 1.16, "PBEsol": 0.98}, "binding per atom, against free atoms": {"r²SCAN+rVV10": 0.53, "PBEsol": 0.61}, "binding against two clusters, of 3 and 2 atoms": {"r²SCAN+rVV10": 0.45, "PBEsol": 0.37}}, "agreement_on_the_sign": {"heaped less flat, for the whole cluster (positive if flat is lower)": "the methods disagree", "binding per atom, against lone adatoms": "all 2 methods agree"}, "structures_in_r²SCAN+rVV10": {"surface_cell_ang": [[10.87, 0.0], [0.0, 10.87]], "flat": {"shape": "a line", "raised_atoms": 0, "distances_between_neighbours_ang": [2.52, 2.52, 2.58, 2.58], "each_atom's_nearest_in_the_slab_ang": ["H 2.76, H 2.76, Si 2.87, Si 2.87, Si 3.05, Si 3.06", "H 2.41, H 2.41", "H 2.76, H 2.76, Si 2.87, Si 2.87, Si 3.06, Si 3.06", "Si 2.76, Si 2.76, H 2.78, H 2.78, Si 3.02, Si 3.02", "Si 2.76, Si 2.76, H 2.78, H 2.78, Si 3.02, Si 3.02"], "heights_over_the_clean_slab's_highest_atom_but_H_ang": [0.72, 0.84, 0.72, 0.63, 0.63], "largest_move_of_a_slab_atom_but_H_ang": 0.13, "bader_charge_e": 0.52, "atoms'_Hirshfeld_moments_muB": [0.0, 0.0, 0.0, 0.0, 0.0], "moment_of_the_cell_muB": 0.0, "highest_filled_and_lowest_empty_level_on_the_mesh_from_the_vacuum_eV": [-3.9, -3.5], "binding_within_the_cluster_lifted_off_and_frozen_eV": 0.35, "binding_of_that_frozen_cluster_to_the_slab_eV": 2.1, "distance_to_its_periodic_image_ang": 5.2, "atoms_from_its_middle_ang": ["Zn 1.78 1.78 0.01", "Zn 0.00 0.00 0.13", "Zn -1.78 -1.78 0.01", "Zn 3.60 3.60 -0.08", "Zn -3.60 -3.60 -0.08"], "nearest_slab_atoms_ang": ["H -1.65 1.65 0.73", "H 1.65 -1.65 0.73", "Si 2.68 5.46 -1.89", "Si 5.46 2.68 -1.89", "Si -5.46 -2.68 -1.89", "Si -2.68 -5.47 -1.89", "H 1.04 4.34 0.73", "H -4.34 -1.05 0.73", "H 4.34 1.04 0.73", "H -1.05 -4.35 0.73", "Si -2.78 0.10 -1.91", "Si 0.10 -2.78 -1.91", "Si -0.11 2.77 -1.91", "Si 2.77 -0.11 -1.91", "Si -1.96 1.96 -0.70", "Si 1.96 -1.96 -0.70", "Si -4.58 -0.83 -0.73", "Si -0.83 -4.59 -0.73", "Si 0.82 4.58 -0.73", "Si 4.58 0.82 -0.73", "Si 4.06 4.06 -3.22", "Si -4.07 -4.07 -3.22", "Si -1.34 -1.34 -3.17", "Si 1.34 1.34 -3.17"]}, "heaped": {"shape": "three-dimensional", "raised_atoms": 3, "distances_between_neighbours_ang": [2.57, 2.59, 2.6, 2.64, 2.64, 2.66, 2.66], "each_atom's_nearest_in_the_slab_ang": ["H 2.98, H 2.98, H 3.00, H 3.00, Si 3.13, Si 3.13", "H 3.03, H 3.05", "H 2.75, H 2.75", "Si 2.83, Si 2.83, H 2.96, H 2.96, H 3.07, H 3.07", "H 3.02, H 3.05"], "heights_over_the_clean_slab's_highest_atom_but_H_ang": [1.24, 3.55, 2.9, 0.83, 3.55], "largest_move_of_a_slab_atom_but_H_ang": 0.1, "bader_charge_e": 0.27, "atoms'_Hirshfeld_moments_muB": [0.0, 0.0, 0.0, 0.0, 0.0], "moment_of_the_cell_muB": 0.0, "highest_filled_and_lowest_empty_level_on_the_mesh_from_the_vacuum_eV": [-4.71, -3.72], "binding_within_the_cluster_lifted_off_and_frozen_eV": 1.63, "binding_of_that_frozen_cluster_to_the_slab_eV": 0.99, "distance_to_its_periodic_image_ang": 8.0, "atoms_from_its_middle_ang": ["Zn -0.77 -0.77 -1.17", "Zn 0.10 -1.77 1.14", "Zn 0.68 0.68 0.49", "Zn 1.75 1.75 -1.58", "Zn -1.76 0.11 1.13"], "nearest_slab_atoms_ang": ["H 2.18 -1.11 -0.97", "H -1.11 2.18 -0.97", "Si 0.46 3.28 -3.58", "Si 3.29 0.46 -3.57", "H -3.76 -0.76 -1.01", "H -0.75 -3.77 -1.01", "H 1.75 4.76 -0.99", "H 4.77 1.75 -0.99", "Si -2.26 0.59 -3.57", "Si 0.59 -2.26 -3.57", "Si 1.87 1.87 -4.89", "Si -1.42 2.46 -2.40", "Si 2.46 -1.42 -2.40"]}}, "lone_adatom": {"binding_against_the_free_atom_eV": {"r²SCAN+rVV10": 0.27, "PBEsol": 0.37, "rev-vdW-DF2": 0.16}, "in_r²SCAN+rVV10": {"each_atom's_nearest_in_the_slab_ang": ["H 2.95, H 2.95, H 2.95, H 2.95, Si 2.98, Si 2.98"], "heights_over_the_clean_slab's_highest_atom_but_H_ang": [1.02], "largest_move_of_a_slab_atom_but_H_ang": 0.05, "bader_charge_e": 0.1, "atoms'_Hirshfeld_moments_muB": [0.0], "moment_of_the_cell_muB": 0.0, "highest_filled_and_lowest_empty_level_on_the_mesh_from_the_vacuum_eV": [-5.24, -3.57]}}, "free_atom's_unpaired_electrons": {"r²SCAN+rVV10": 0.0, "PBEsol": 0.0, "rev-vdW-DF2": 0.0, "HSE06+D3(BJ)": 0.0}, "bulk_metal_cohesive_energy_eV": {"r²SCAN+rVV10": 1.69, "PBEsol": 1.58, "rev-vdW-DF2": 1.1}, "clean_slab_in_r²SCAN+rVV10": {"band_edges_from_the_vacuum_on_a_2x2_mesh_through_Gamma_eV": [-5.19, -3.77]}, "other_runs": "Those of the lone adatom, the clean slab and the other references are in this pair's record of two atoms, and each smaller cluster's in its own.", "notes_on_the_results": {"doubts": ["The lone adatom is only metastable. A separate search found one that stretches or opens a bond of the surface, and is more strongly bound by 0.26 eV in r²SCAN+rVV10 (48% of its binding).", "No energy in rev-vdW-DF2 is given that would use r²SCAN+rVV10's flat cluster of 5. ", "The program questioned the state or energy of the lone adatom in HSE06+D3(BJ) (dispersion_reference_change)."]}, "run_times": ["relaxations with a learned potential, and not DFT, 5 runs (85 atoms): 1 to 16 s each on one shared H100.", "search for a cluster's structures on the learned potential PET-MAD-S v1.6.0 (85 atoms): 327 s on 8 vCPUs (Intel Xeon).", "search for a cluster's structures on the learned potential PET-OMat-S v1.0.0 (85 atoms): 230 s on 8 vCPUs (Intel Xeon).", "r²SCAN+rVV10 points of a first look at a cluster, in the DFT code, 9 runs (85 atoms): 10 to 13 s each on one H100.", "r²SCAN+rVV10 points of a first look at a cluster (first steps chosen on PET-MAD-S v1.6.0, corrected to them), in the DFT code, 11 runs (85 atoms): 16 to 29 s each on one H100.", "r²SCAN+rVV10 points of a first look at a cluster (first steps chosen on PET-OMat-S v1.0.0, corrected to them), in the DFT code, 13 runs (85 atoms): 15 to 39 s each on one H100.", "r²SCAN+rVV10 points that relax a cluster, in the DFT code, 5 runs (85 atoms): 8 to 20 s each on one H100.", "r²SCAN+rVV10 points that relax a cluster (first steps chosen on PET-OMat-S v1.0.0, corrected to them), in the DFT code, 8 runs (85 atoms): 13 to 29 s each on one H100.", "r²SCAN+rVV10 points that relax a cluster, with the search for lower states, in the DFT code, 2 runs (85 atoms): 16 to 19 s each on one H100.", "r²SCAN+rVV10 points that relax a cluster, with the search for lower states (first steps chosen on PET-OMat-S v1.0.0, corrected to them), in the DFT code, 2 runs (85 atoms): 21 to 24 s each on one H100.", "search for a cluster's structures at the lone adatom's depth, on the learned potential PET-MAD-S v1.6.0, 2 runs (85 atoms): 216 to 404 s each on 16 vCPUs (AMD EPYC).", "search for a cluster's structures at the lone adatom's depth, on the learned potential PET-OMat-S v1.0.0, 2 runs (85 atoms): 74 to 121 s each on 16 vCPUs (AMD EPYC, Intel Xeon).", "r²SCAN+rVV10 points that relax a cluster (first steps chosen on PET-MAD-S v1.6.0, corrected to them), in the DFT code, 2 runs (85 atoms): 21 to 26 s each on one H100.", "r²SCAN+rVV10 points that relax a cluster, with the search for lower states (first steps chosen on PET-MAD-S v1.6.0, corrected to them), in the DFT code (85 atoms): 26 s on one H100.", "PBEsol points that relax a cluster, with the search for lower states (first steps chosen on PET-MAD-S v1.6.0, corrected to them), in the DFT code (85 atoms): 40 s on one H100.", "rev-vdW-DF2 points that relax a cluster, with the search for lower states (first steps chosen on PET-MAD-S v1.6.0, corrected to them), in the DFT code (85 atoms): 24 s on one H100.", "r²SCAN+rVV10 single points of a cluster lifted off its slab, with the search for lower states, in the DFT code, 2 runs (5 atoms): 15 to 19 s each on one H100.", "PBEsol points that relax a cluster, with the search for lower states, in the DFT code (85 atoms): 15 s on one H100.", "rev-vdW-DF2 points that relax a cluster, with the search for lower states, in the DFT code (85 atoms): 17 s on one H100."]}